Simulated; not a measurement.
{"series": "Wet etching by water, helped by NH₄⁺, with 3 further water molecules: Si–NHSiH₃, with NH₂ or OH on the centre", "what_changes": "the number of OH groups on the centre", "about": "These values are gathered from the members' own records, and the series may have further members that aren't given here. A pair of members is compared in the methods that have both. The methods disagree on it if two put it in opposite orders, each by more than any stated margin, and it's otherwise too close to tell if one is within that margin. Signs are counted likewise. A percentage is null where the mean size is within the margin. Agreement between methods doesn't show that they're right.", "quantities": [{"quantity": "the free-energy barrier at 25 °C, in kJ/mol, as the largest rise from the separate reactants, their complex or an intermediate", "methods_and_checks": ["Each cluster is a free molecule, whose name gives the bond that breaks after a dash, or as atoms 1 and 2 of its SMILES, and one step's rate isn't a film's etch rate. The functionals' values are def2-TZVPD single points by PySCF 2.15.1, in SMD water unless another continuum is named, on B3LYP-D4's structures, which a learned potential proposed, and with B3LYP-D4's vibrations. Any CCSD(T) is Psi4 1.11's DLPNO, with MP2's correction to the basis limit and ωB97M-V's solvation. The separate reactants are the cluster alone, and the etchant with its waters, each at 1 mol/L but for water, which is pure. Every method's barrier is along the path whose top is the lowest found by ωB97M-V, though it may start from a minimum beside that path, and every method's highest free energy is on that same path, which needn't be the lowest by the other methods. These calculations missed their check against measurements. ωB97M-V's barriers are 13 kJ/mol (17%) off on average for molecules in water, and order 49 of 53 clearly different pairs rightly, but its differences are about as far off as the measured ones are large. Against films' etch rates it's 27 kJ/mol (30%) off for Si, Ge and their compounds, and 44 (54%) too low for metals' oxides. It orders only 24 of 35 clear pairs of films rightly, and wrongly makes nitride faster than silica in dilute HF, and Ge slower than Si in H₂O₂.", "Water's own path also runs in such a bath, so a barrier above water's doesn't mean that this etchant slows the step."], "members": [{"member": "Si(NH₂)₃–NHSiH₃", "note": "Associative.", "ωB97M-V": 50.4, "PBE0-D3(BJ)": 45.6, "r²SCAN-D4": 39.8, "LC-ωPBE-D3(BJ)": 51.2, "ωB97M-V in C-PCM": 56.2}, {"member": "Si(NH₂)₂(OH)–NHSiH₃", "note": "Associative.", "ωB97M-V": 52.1, "PBE0-D3(BJ)": 48.8, "r²SCAN-D4": 42.6, "LC-ωPBE-D3(BJ)": 53.7, "ωB97M-V in C-PCM": 56.3}, {"member": "Si(OH)₃–NHSiH₃", "note": "Associative.", "ωB97M-V": 79.6, "PBE0-D3(BJ)": 72.0, "r²SCAN-D4": 58.8, "LC-ωPBE-D3(BJ)": 79.5, "ωB97M-V in C-PCM": 81.9}], "agreement": {"margin": 4.0, "all methods": {"on_each_member's_sign": {"agree": 3, "disagree": 0}, "on_each_pair's_order": {"agree": 2, "disagree": 0, "too_close_to_tell": 1}}, "PBE0-D3(BJ) against ωB97M-V": {"on_each_member's_sign": {"agree": 3, "disagree": 0}, "on_each_pair's_order": {"agree": 2, "disagree": 0, "too_close_to_tell": 1}, "mean_difference": -5.23, "mean_absolute_difference_as_percent_of_the_mean_size": 8.6, "mean_absolute_difference_in_changes_between_members_as_percent_of_their_mean_size": 14.7}, "r²SCAN-D4 against ωB97M-V": {"on_each_member's_sign": {"agree": 3, "disagree": 0}, "on_each_pair's_order": {"agree": 2, "disagree": 0, "too_close_to_tell": 1}, "mean_difference": -13.6, "mean_absolute_difference_as_percent_of_the_mean_size": 22.5, "mean_absolute_difference_in_changes_between_members_as_percent_of_their_mean_size": 38.7}, "LC-ωPBE-D3(BJ) against ωB97M-V": {"on_each_member's_sign": {"agree": 3, "disagree": 0}, "on_each_pair's_order": {"agree": 2, "disagree": 0, "too_close_to_tell": 1}, "mean_difference": 0.767, "mean_absolute_difference_as_percent_of_the_mean_size": 1.4, "mean_absolute_difference_in_changes_between_members_as_percent_of_their_mean_size": 5.8}, "ωB97M-V in C-PCM against ωB97M-V": {"on_each_member's_sign": {"agree": 3, "disagree": 0}, "on_each_pair's_order": {"agree": 2, "disagree": 0, "too_close_to_tell": 1}, "mean_difference": 4.1, "mean_absolute_difference_as_percent_of_the_mean_size": 6.8, "mean_absolute_difference_in_changes_between_members_as_percent_of_their_mean_size": 12.0}}}, {"quantity": "the path's highest free energy above the separate reactants at 25 °C, in kJ/mol", "methods_and_checks": ["Each cluster is a free molecule, whose name gives the bond that breaks after a dash, or as atoms 1 and 2 of its SMILES, and one step's rate isn't a film's etch rate. The functionals' values are def2-TZVPD single points by PySCF 2.15.1, in SMD water unless another continuum is named, on B3LYP-D4's structures, which a learned potential proposed, and with B3LYP-D4's vibrations. Any CCSD(T) is Psi4 1.11's DLPNO, with MP2's correction to the basis limit and ωB97M-V's solvation. The separate reactants are the cluster alone, and the etchant with its waters, each at 1 mol/L but for water, which is pure. Every method's barrier is along the path whose top is the lowest found by ωB97M-V, though it may start from a minimum beside that path, and every method's highest free energy is on that same path, which needn't be the lowest by the other methods. These calculations missed their check against measurements. ωB97M-V's barriers are 13 kJ/mol (17%) off on average for molecules in water, and order 49 of 53 clearly different pairs rightly, but its differences are about as far off as the measured ones are large. Against films' etch rates it's 27 kJ/mol (30%) off for Si, Ge and their compounds, and 44 (54%) too low for metals' oxides. It orders only 24 of 35 clear pairs of films rightly, and wrongly makes nitride faster than silica in dilute HF, and Ge slower than Si in H₂O₂.", "Water's own path also runs in such a bath, so a barrier above water's doesn't mean that this etchant slows the step."], "members": [{"member": "Si(NH₂)₃–NHSiH₃", "ωB97M-V": 50.4, "PBE0-D3(BJ)": 45.6, "r²SCAN-D4": 39.8, "LC-ωPBE-D3(BJ)": 51.2, "ωB97M-V in C-PCM": 54.9}, {"member": "Si(NH₂)₂(OH)–NHSiH₃", "ωB97M-V": 52.1, "PBE0-D3(BJ)": 48.8, "r²SCAN-D4": 42.6, "LC-ωPBE-D3(BJ)": 53.7, "ωB97M-V in C-PCM": 56.3}, {"member": "Si(OH)₃–NHSiH₃", "ωB97M-V": 79.6, "PBE0-D3(BJ)": 72.0, "r²SCAN-D4": 58.8, "LC-ωPBE-D3(BJ)": 79.5, "ωB97M-V in C-PCM": 81.9}], "agreement": {"margin": 4.0, "all methods": {"on_each_member's_sign": {"agree": 3, "disagree": 0}, "on_each_pair's_order": {"agree": 2, "disagree": 0, "too_close_to_tell": 1}}, "PBE0-D3(BJ) against ωB97M-V": {"on_each_member's_sign": {"agree": 3, "disagree": 0}, "on_each_pair's_order": {"agree": 2, "disagree": 0, "too_close_to_tell": 1}, "mean_difference": -5.23, "mean_absolute_difference_as_percent_of_the_mean_size": 8.6, "mean_absolute_difference_in_changes_between_members_as_percent_of_their_mean_size": 14.7}, "r²SCAN-D4 against ωB97M-V": {"on_each_member's_sign": {"agree": 3, "disagree": 0}, "on_each_pair's_order": {"agree": 2, "disagree": 0, "too_close_to_tell": 1}, "mean_difference": -13.6, "mean_absolute_difference_as_percent_of_the_mean_size": 22.5, "mean_absolute_difference_in_changes_between_members_as_percent_of_their_mean_size": 38.7}, "LC-ωPBE-D3(BJ) against ωB97M-V": {"on_each_member's_sign": {"agree": 3, "disagree": 0}, "on_each_pair's_order": {"agree": 2, "disagree": 0, "too_close_to_tell": 1}, "mean_difference": 0.767, "mean_absolute_difference_as_percent_of_the_mean_size": 1.4, "mean_absolute_difference_in_changes_between_members_as_percent_of_their_mean_size": 5.8}, "ωB97M-V in C-PCM against ωB97M-V": {"on_each_member's_sign": {"agree": 3, "disagree": 0}, "on_each_pair's_order": {"agree": 2, "disagree": 0, "too_close_to_tell": 1}, "mean_difference": 3.67, "mean_absolute_difference_as_percent_of_the_mean_size": 6.0, "mean_absolute_difference_in_changes_between_members_as_percent_of_their_mean_size": 7.5}}}]}